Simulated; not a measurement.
{"material": "Cm InGa₃N₄(010) [wurtzite (11-20)] on Pmc2₁ InGaN₂(100) [wurtzite (11-20)]", "family": "junctions of semiconductors and insulators", "design": {"substrate": "InGaN2", "film": "InGa3N4", "fit": 1}, "method": "One abrupt interface between two stoichiometric slabs in vacuum, at 0 K, with the film strained to the substrate. Indices are on the axes of each space group's standard setting. Each crystal was relaxed beforehand in r²SCAN+rVV10 in VASP. The learned potential PET-MAD ranked its faces and endings, and with D3 chose the arrangement, and but for magnetic metals and some other magnets set the film's thinning and inner displacements and each slab's far face, which DFT holds as they are. r²SCAN+rVV10 in our DFT code (PAW, 480 eV, dipole correction) relaxed up to 6 Å on each side of the interface, and the same atoms of each slab alone, for up to three pairs of endings. The values are those of the pair with the highest work of separation less the cost of its two cuts, which is the potential's less what the bare slabs gain in DFT. Band edges are those of the unstrained bulk crystals in HSE06, plus any spin–orbit shift from r²SCAN in VASP, lined up by the atoms' potentials in each slab's middle, and followed to the interface along any field there.", "check_against_measurements": {"summary": "The valence offsets were compared with published measurements on 103 pairs, whatever face was measured, and the conduction offsets on 40, many of them derived from measured gaps. They were 0.91 and 0.93 eV off (root mean square). Half of the valence offsets were within 0.38 eV, but 19 missed by over 1 eV, and the worst by 3.9 eV. Sorted afterwards, those with a face that is said to be made neutral by a partly filled plane, or with a warning of a field, did no better than predicting no change, and those with a gap of over 6 eV were about 1.2 eV off. The work and the dipole are unchecked. About a fifth of the library was added after this comparison: most of its magnets, ordered alloys and semimetals, every crystal of over 24 atoms, and those with Pr, Nd or a noble gas.", "properties": {"valence offset": {"bar": "missed, with a mean error in a change of 0.92 eV, against a bar of 0.35 and 1.76 for predicting no change", "least_change_taken_as_resolved": "0.95 eV"}, "conduction offset": {"bar": "missed, with a mean error in a change of 0.70 eV, against a bar of 0.35 and 1.42 for predicting no change", "least_change_taken_as_resolved": "0.95 eV"}}}, "known_limit": "Our DFT code often warns that a k-mesh, which is shifted off Γ, lacks the crystal's symmetry. For 107 bulk crystals with that warning, the HSE06 gaps were within 0.1 eV of VASP's. Its effect on the slabs is untested.", "warnings": ["Under this face, InGaN₂'s ordered cell has planes with unlike shares of In and Ga, where a random alloy's are alike. So its bare levels and the values belong to this ordering and ending, and needn't be the alloy's.", "InGaN₂ is a small ordered cell, which stands for a crystal whose mixed atoms are usually disordered. Its gap and band edges may differ from a random one's by a few tenths of an eV.", "InGa₃N₄ is a small ordered cell, which stands for a crystal whose mixed atoms are usually disordered. Its gap and band edges may differ from a random one's by a few tenths of an eV.", "Nothing tests how far the two crystals would react in time, or whether this interface could be grown. Other faces, endings or oxygen contents can give very different values."], "substrate": {"formula": "InGaN2", "space_group": "Pmc2_1", "lattice_lengths_A": [3.341, 5.848, 5.45], "face": "(100)", "cells_in_the_ending": 1, "outer_planes_before_relaxing": "In₂N₂, Ga₂N₂ at 1.7 Å", "on_the_relaxed_bare_face": "each element's outermost atom lies at a depth of 0.0 Å for N, 0.1 Å for In and 1.6 Å for Ga", "hse06_gap_eV": 1.59, "r2scan_rvv10_gap_without_spin_orbit_coupling_eV": 0.82, "spin_orbit_coupling_included": true, "bare_ionisation_energy_eV": 5.53, "bare_electron_affinity_eV": 3.94}, "film": {"formula": "InGa3N4", "space_group": "Cm", "lattice_lengths_A": [12.058, 3.263, 5.677], "face": "(010)", "cells_in_the_ending": 1, "outer_planes_before_relaxing": "InGa₃N₄, InGa₃N₄ at 1.6 Å", "on_the_relaxed_bare_face": "each element's outermost atom lies at a depth of 0.0 Å for N, 0.1 Å for In and 0.4 Å for Ga", "note": "The lattice lengths are the unstrained crystal's, and the bare levels the strained film's.", "hse06_gap_eV": 2.19, "r2scan_rvv10_gap_without_spin_orbit_coupling_eV": 1.36, "spin_orbit_coupling_included": true, "bare_ionisation_energy_eV": 6.25, "bare_electron_affinity_eV": 4.07}, "fit": "1 cell of InGa₃N₄(010) on 2 of InGaN₂(100), with [001] along [010], in 63.7 Å² and 224 atoms; the film is strained by +3.1% and +2.1% in the plane and −1.6% along its normal", "values": {"valence_offset_eV": -0.08, "conduction_offset_eV": 0.51, "work_of_separation_J_per_m2": 3.65, "shortest_distance_across_A": 1.98, "interface_dipole_eV": 0.64, "alignment": "between types I and II, as the two valence edges are nearly level"}, "standard_errors": {"work_of_separation_J_per_m2": 0.02, "valence_offset_eV": 0.01, "conduction_offset_eV": 0.01, "interface_dipole_eV": 0.58, "shortest_distance_across_A": 0.01}, "definitions": {"valence_offset_eV": "The film's valence edge less the substrate's.", "conduction_offset_eV": "The film's conduction edge less the substrate's.", "work_of_separation_J_per_m2": "The energy to part the interface into two relaxed slabs, with the film still strained.", "shortest_distance_across_A": "The shortest distance between an atom of the substrate and one of the film.", "interface_dipole_eV": "How far joining raises the film's levels against the substrate's, from where a common vacuum level puts them.", "standard_errors": "Rough allowances for tied endings, a field in a slab, charge in r²SCAN's bands or a semimetal's gap on the k-mesh. They aren't statistical, and leave out the method's own error."}, "search": ["the learned potential PET-MAD, with D3's dispersion, relaxed 32 placings of 2 pairs of endings, and has a work of separation of 3.56 J/m² for this one", "InGaN₂ ends, before relaxing and in one cell of its face, in In₂N₂, Ga₂N₂ at 1.7 Å", "InGa₃N₄ ends, before relaxing and in one cell of its face, in InGa₃N₄, InGa₃N₄ at 1.6 Å", "InGaN₂'s indices are on its ordered cell's axes, and its (100) is the (11-20) face of its parent wurtzite", "InGa₃N₄'s indices are on its ordered cell's axes, and its (010) is the (11-20) face of its parent wurtzite"], "other_endings": ["in the same DFT with InGaN₂ ending in Ga₂N₂, In₂N₂ at 1.7 Å, which ranks 0.04 J/m² behind: valence offset −0.06 eV, conduction offset +0.53 eV, dipole −0.52 eV and work of separation 3.62 J/m², with a bare ionisation energy of 6.71 eV for InGaN₂ and N–Ga nearest across (its joined cell's furthest atom, of N, moved 0.15 Å)", "another pair of endings ties with the first, in this ranking or in the potential's alone, so its values could have come first"], "bonding": "shortest distance across 1.98 Å (Ga–N, the film's atom first); contacts within 1.17 times their covalent radii and 0.7 Å of both atoms' shortest: Ga–N 4.7 per nm² at 1.98 Å, N–In 6.3 per nm² at 2.12–2.17 Å, In–N 1.6 per nm² at 2.13 Å", "structure": {"cell_A": [[0.0, 5.848, 0.0], [-10.899, 0.0, 0.0], [0.0, 0.0, 57.6]], "symbols": "Ga Ga N N In In N N Ga Ga N N In In N N Ga Ga N N In In N N Ga Ga N N In In N N Ga Ga N N In In N N Ga Ga N N In In N N Ga Ga N N In In N N Ga Ga N N In In N N Ga Ga N N In In N N Ga Ga N N In In N N Ga Ga N N In In N N Ga Ga N N In In N N Ga Ga N N In In N N Ga Ga N N In In N N In Ga Ga Ga N N N N In Ga Ga Ga N N N N In Ga Ga Ga N N N N In Ga Ga Ga N N N N In Ga Ga Ga N N N N In Ga Ga Ga N N N N In Ga Ga Ga N N N N In Ga Ga Ga N N N N In Ga Ga Ga N N N N In Ga Ga Ga N N N N In Ga Ga Ga N N N N In Ga Ga Ga N N N N In Ga Ga Ga N N N N In Ga Ga Ga N N N N", "substrate_atoms": 112, "positions_from_the_learned_potential_A": [[-2.63, 3.64, 6.92], [-5.36, 2.21, 6.92], [-0.83, 3.78, 6.59], [-3.56, 2.07, 6.6], [-5.47, 4.88, 8.23], [-2.74, 0.97, 8.23], [-3.3, 4.76, 8.34], [-0.58, 1.09, 8.34], [-2.71, 3.85, 10.01], [-5.44, 2.0, 10.01], [-0.77, 3.78, 9.96], [-3.49, 2.07, 9.96], [-5.45, 4.84, 11.65], [-2.72, 1.01, 11.65], [-3.28, 4.77, 11.65], [-0.55, 1.08, 11.65], [-2.72, 3.86, 13.32], [-5.44, 1.99, 13.32], [-0.77, 3.76, 13.32], [-3.5, 2.09, 13.32], [-5.45, 4.84, 14.99], [-2.72, 1.01, 14.99], [-3.28, 4.77, 14.99], [-0.55, 1.08, 14.99], [-2.72, 3.86, 16.66], [-5.44, 1.99, 16.66], [-0.77, 3.76, 16.66], [-3.5, 2.09, 16.66], [-5.45, 4.84, 18.33], [-2.72, 1.01, 18.33], [-3.28, 4.77, 18.33], [-0.55, 1.08, 18.33], [-2.72, 3.86, 20.0], [-5.44, 1.99, 20.0], [-0.77, 3.76, 20.0], [-3.5, 2.09, 20.0], [-5.45, 4.84, 21.67], [-2.72, 1.01, 21.67], [-3.28, 4.77, 21.67], [-0.55, 1.08, 21.67], [-2.72, 3.86, 23.34], [-5.44, 1.99, 23.34], [-0.77, 3.76, 23.34], [-3.5, 2.09, 23.34], [-5.45, 4.84, 25.02], [-2.72, 1.01, 25.0], [-3.28, 4.78, 24.97], [-0.55, 1.08, 25.01], [-2.72, 3.87, 26.61], [-5.44, 1.99, 26.68], [-0.77, 3.78, 26.7], [-3.5, 2.09, 26.67], [-5.51, 4.84, 28.38], [-2.73, 1.0, 28.33], [-3.36, 4.82, 28.16], [-0.56, 1.08, 28.34], [-8.08, 3.64, 6.92], [-10.81, 2.21, 6.92], [-6.28, 3.78, 6.59], [-9.01, 2.07, 6.6], [-0.02, 4.88, 8.23], [-8.19, 0.97, 8.23], [-8.75, 4.76, 8.34], [-6.03, 1.09, 8.34], [-8.16, 3.85, 10.01], [-10.89, 2.0, 10.01], [-6.22, 3.78, 9.96], [-8.94, 2.07, 9.96], [-10.9, 4.84, 11.65], [-8.17, 1.01, 11.65], [-8.73, 4.77, 11.65], [-6.0, 1.08, 11.65], [-8.17, 3.86, 13.32], [-10.89, 1.99, 13.32], [-6.22, 3.76, 13.32], [-8.95, 2.09, 13.32], [-10.9, 4.84, 14.99], [-8.17, 1.01, 14.99], [-8.73, 4.77, 14.99], [-6.0, 1.08, 14.99], [-8.17, 3.86, 16.66], [-10.89, 1.99, 16.66], [-6.22, 3.76, 16.66], [-8.95, 2.09, 16.66], [-10.9, 4.84, 18.33], [-8.17, 1.01, 18.33], [-8.73, 4.77, 18.33], [-6.0, 1.08, 18.33], [-8.17, 3.86, 20.0], [-10.89, 1.99, 20.0], [-6.22, 3.76, 20.0], [-8.95, 2.09, 20.0], [-10.9, 4.84, 21.67], [-8.17, 1.01, 21.67], [-8.73, 4.77, 21.67], [-6.0, 1.08, 21.67], [-8.17, 3.86, 23.34], [-10.89, 1.99, 23.34], [-6.22, 3.76, 23.34], [-8.95, 2.09, 23.34], [-10.9, 4.84, 25.01], [-8.17, 1.01, 25.0], [-8.73, 4.77, 25.0], [-6.0, 1.08, 25.01], [-8.17, 3.86, 26.66], [-0.0, 1.99, 26.68], [-6.23, 3.76, 26.69], [-8.96, 2.09, 26.66], [-10.86, 4.84, 28.38], [-8.17, 1.01, 28.31], [-8.69, 4.77, 28.33], [-6.01, 1.1, 28.35], [-8.11, 0.81, 50.86], [-5.35, 5.09, 50.58], [-2.67, 0.68, 50.61], [-10.81, 5.04, 50.54], [-6.08, 0.94, 50.81], [-3.55, 4.94, 51.01], [-0.82, 0.82, 50.69], [-9.01, 4.79, 50.86], [-2.76, 3.81, 49.41], [-0.06, 1.94, 49.29], [-8.24, 3.86, 49.35], [-5.46, 1.95, 49.3], [-0.62, 3.82, 49.23], [-9.0, 2.06, 49.39], [-6.17, 3.86, 49.3], [-3.47, 1.82, 49.28], [-8.2, 0.95, 47.7], [-5.5, 4.87, 47.64], [-2.76, 0.9, 47.65], [-10.88, 4.84, 47.63], [-6.04, 0.95, 47.66], [-3.53, 4.95, 47.72], [-0.71, 0.91, 47.64], [-8.89, 4.76, 47.68], [-2.74, 3.87, 46.07], [-0.06, 1.92, 46.07], [-8.21, 3.84, 46.07], [-5.42, 1.91, 46.07], [-0.58, 3.86, 46.08], [-9.0, 2.06, 46.07], [-6.17, 3.83, 46.07], [-3.44, 1.84, 46.07], [-8.19, 0.94, 44.47], [-5.51, 4.84, 44.47], [-2.76, 0.92, 44.47], [-10.87, 4.83, 44.47], [-6.03, 0.93, 44.47], [-3.55, 4.98, 44.47], [-0.72, 0.9, 44.47], [-8.89, 4.76, 44.47], [-2.74, 3.87, 42.86], [-0.06, 1.92, 42.86], [-8.21, 3.84, 42.86], [-5.42, 1.91, 42.86], [-0.58, 3.86, 42.86], [-9.0, 2.06, 42.86], [-6.17, 3.83, 42.86], [-3.44, 1.84, 42.86], [-8.19, 0.94, 41.25], [-5.51, 4.84, 41.26], [-2.76, 0.92, 41.26], [-10.87, 4.83, 41.26], [-6.03, 0.93, 41.26], [-3.55, 4.98, 41.25], [-0.72, 0.9, 41.26], [-8.89, 4.76, 41.25], [-2.74, 3.87, 39.65], [-0.06, 1.92, 39.65], [-8.21, 3.84, 39.65], [-5.42, 1.91, 39.65], [-0.58, 3.86, 39.65], [-9.0, 2.06, 39.65], [-6.17, 3.83, 39.65], [-3.44, 1.84, 39.65], [-8.19, 0.94, 38.04], [-5.51, 4.84, 38.04], [-2.76, 0.92, 38.04], [-10.87, 4.83, 38.04], [-6.03, 0.93, 38.04], [-3.55, 4.98, 38.04], [-0.72, 0.9, 38.04], [-8.89, 4.76, 38.04], [-2.74, 3.87, 36.44], [-0.06, 1.92, 36.44], [-8.21, 3.84, 36.44], [-5.42, 1.91, 36.44], [-0.58, 3.86, 36.44], [-9.0, 2.06, 36.44], [-6.17, 3.83, 36.44], [-3.44, 1.84, 36.44], [-8.19, 0.94, 34.83], [-5.51, 4.84, 34.83], [-2.76, 0.92, 34.83], [-10.87, 4.83, 34.83], [-6.03, 0.93, 34.83], [-3.55, 4.98, 34.83], [-0.72, 0.9, 34.83], [-8.89, 4.76, 34.83], [-2.75, 3.87, 33.21], [-0.05, 1.93, 33.23], [-8.21, 3.84, 33.22], [-5.43, 1.91, 33.23], [-0.59, 3.85, 33.25], [-9.0, 2.06, 33.22], [-6.17, 3.82, 33.25], [-3.44, 1.84, 33.24], [-8.2, 0.94, 31.6], [-5.5, 4.85, 31.67], [-2.76, 0.93, 31.65], [-10.88, 4.84, 31.67], [-6.05, 0.92, 31.64], [-3.55, 4.99, 31.58], [-0.71, 0.9, 31.62], [-8.89, 4.76, 31.61], [-2.74, 3.87, 29.97], [-0.01, 1.95, 30.04], [-8.19, 3.85, 30.01], [-5.45, 1.94, 30.05], [-0.61, 3.81, 30.14], [-8.96, 2.07, 29.98], [-6.19, 3.79, 30.15], [-3.49, 1.88, 30.12]], "relaxed_positions_A": [[-2.63, 3.64, 6.92], [-5.36, 2.21, 6.92], [-0.83, 3.78, 6.59], [-3.56, 2.07, 6.6], [-5.47, 4.88, 8.23], [-2.74, 0.97, 8.23], [-3.3, 4.76, 8.34], [-0.58, 1.09, 8.34], [-2.71, 3.85, 10.01], [-5.44, 2.0, 10.01], [-0.77, 3.78, 9.96], [-3.49, 2.07, 9.96], [-5.45, 4.84, 11.65], [-2.72, 1.01, 11.65], [-3.28, 4.77, 11.65], [-0.55, 1.08, 11.65], [-2.72, 3.86, 13.32], [-5.44, 1.99, 13.32], [-0.77, 3.76, 13.32], [-3.5, 2.09, 13.32], [-5.45, 4.84, 14.99], [-2.72, 1.01, 14.99], [-3.28, 4.77, 14.99], [-0.55, 1.08, 14.99], [-2.72, 3.86, 16.66], [-5.44, 1.99, 16.66], [-0.77, 3.76, 16.66], [-3.5, 2.09, 16.66], [-5.45, 4.84, 18.33], [-2.72, 1.01, 18.33], [-3.28, 4.77, 18.33], [-0.55, 1.08, 18.33], [-2.72, 3.86, 20.0], [-5.44, 1.99, 20.0], [-0.77, 3.76, 20.0], [-3.5, 2.09, 20.0], [-5.45, 4.84, 21.67], [-2.72, 1.01, 21.67], [-3.28, 4.77, 21.67], [-0.55, 1.08, 21.67], [-2.72, 3.86, 23.34], [-5.44, 1.99, 23.34], [-0.77, 3.76, 23.34], [-3.5, 2.09, 23.34], [-5.45, 4.83, 25.02], [-2.73, 1.01, 25.01], [-3.28, 4.78, 24.96], [-0.56, 1.08, 25.01], [-2.72, 3.87, 26.61], [-5.44, 1.99, 26.68], [-0.77, 3.77, 26.71], [-3.5, 2.1, 26.67], [-5.51, 4.84, 28.39], [-2.73, 1.0, 28.34], [-3.36, 4.82, 28.16], [-0.56, 1.09, 28.35], [-8.08, 3.64, 6.92], [-10.81, 2.21, 6.92], [-6.28, 3.78, 6.59], [-9.01, 2.07, 6.6], [-0.02, 4.88, 8.23], [-8.19, 0.97, 8.23], [-8.75, 4.76, 8.34], [-6.03, 1.09, 8.34], [-8.16, 3.85, 10.01], [-10.89, 2.0, 10.01], [-6.22, 3.78, 9.96], [-8.94, 2.07, 9.96], [-10.9, 4.84, 11.65], [-8.17, 1.01, 11.65], [-8.73, 4.77, 11.65], [-6.0, 1.08, 11.65], [-8.17, 3.86, 13.32], [-10.89, 1.99, 13.32], [-6.22, 3.76, 13.32], [-8.95, 2.09, 13.32], [-10.9, 4.84, 14.99], [-8.17, 1.01, 14.99], [-8.73, 4.77, 14.99], [-6.0, 1.08, 14.99], [-8.17, 3.86, 16.66], [-10.89, 1.99, 16.66], [-6.22, 3.76, 16.66], [-8.95, 2.09, 16.66], [-10.9, 4.84, 18.33], [-8.17, 1.01, 18.33], [-8.73, 4.77, 18.33], [-6.0, 1.08, 18.33], [-8.17, 3.86, 20.0], [-10.89, 1.99, 20.0], [-6.22, 3.76, 20.0], [-8.95, 2.09, 20.0], [-10.9, 4.84, 21.67], [-8.17, 1.01, 21.67], [-8.73, 4.77, 21.67], [-6.0, 1.08, 21.67], [-8.17, 3.86, 23.34], [-10.89, 1.99, 23.34], [-6.22, 3.76, 23.34], [-8.95, 2.09, 23.34], [-10.9, 4.84, 25.02], [-8.17, 1.01, 25.0], [-8.73, 4.77, 25.0], [-6.0, 1.08, 25.01], [-8.17, 3.86, 26.66], [-0.0, 1.99, 26.68], [-6.23, 3.76, 26.69], [-8.96, 2.09, 26.66], [-10.86, 4.84, 28.38], [-8.17, 1.02, 28.32], [-8.69, 4.77, 28.33], [-6.01, 1.1, 28.36], [-8.11, 0.81, 50.87], [-5.34, 5.09, 50.59], [-2.66, 0.68, 50.62], [-10.8, 5.05, 50.55], [-6.07, 0.94, 50.82], [-3.55, 4.94, 51.01], [-0.81, 0.83, 50.69], [-9.01, 4.79, 50.87], [-2.76, 3.81, 49.42], [-0.06, 1.94, 49.29], [-8.23, 3.86, 49.36], [-5.46, 1.95, 49.31], [-0.61, 3.82, 49.24], [-8.99, 2.06, 49.39], [-6.17, 3.86, 49.3], [-3.47, 1.82, 49.28], [-8.2, 0.95, 47.71], [-5.49, 4.87, 47.64], [-2.76, 0.9, 47.66], [-10.87, 4.84, 47.64], [-6.04, 0.95, 47.67], [-3.53, 4.95, 47.73], [-0.71, 0.91, 47.65], [-8.88, 4.76, 47.69], [-2.74, 3.87, 46.08], [-0.06, 1.92, 46.08], [-8.21, 3.84, 46.08], [-5.42, 1.91, 46.08], [-0.58, 3.86, 46.08], [-9.0, 2.06, 46.08], [-6.17, 3.83, 46.08], [-3.43, 1.84, 46.08], [-8.19, 0.94, 44.47], [-5.51, 4.84, 44.48], [-2.76, 0.92, 44.47], [-10.87, 4.83, 44.48], [-6.03, 0.93, 44.48], [-3.55, 4.98, 44.47], [-0.72, 0.91, 44.48], [-8.88, 4.76, 44.47], [-2.74, 3.87, 42.87], [-0.06, 1.92, 42.87], [-8.21, 3.84, 42.87], [-5.42, 1.91, 42.87], [-0.58, 3.86, 42.87], [-9.0, 2.06, 42.87], [-6.17, 3.83, 42.87], [-3.43, 1.84, 42.87], [-8.19, 0.94, 41.26], [-5.51, 4.84, 41.26], [-2.76, 0.92, 41.26], [-10.87, 4.83, 41.26], [-6.03, 0.93, 41.26], [-3.55, 4.98, 41.26], [-0.72, 0.91, 41.26], [-8.88, 4.76, 41.26], [-2.74, 3.87, 39.66], [-0.06, 1.92, 39.66], [-8.21, 3.84, 39.66], [-5.42, 1.91, 39.66], [-0.58, 3.86, 39.66], [-9.0, 2.06, 39.66], [-6.17, 3.83, 39.66], [-3.43, 1.84, 39.66], [-8.19, 0.94, 38.05], [-5.51, 4.84, 38.05], [-2.76, 0.92, 38.05], [-10.87, 4.83, 38.05], [-6.03, 0.93, 38.05], [-3.55, 4.98, 38.05], [-0.72, 0.91, 38.05], [-8.88, 4.76, 38.05], [-2.74, 3.87, 36.44], [-0.06, 1.92, 36.44], [-8.21, 3.84, 36.44], [-5.42, 1.91, 36.44], [-0.58, 3.86, 36.44], [-9.0, 2.06, 36.44], [-6.17, 3.83, 36.44], [-3.43, 1.84, 36.44], [-8.19, 0.94, 34.84], [-5.51, 4.84, 34.84], [-2.76, 0.92, 34.84], [-10.87, 4.83, 34.84], [-6.03, 0.93, 34.84], [-3.55, 4.98, 34.84], [-0.72, 0.91, 34.84], [-8.88, 4.76, 34.84], [-2.75, 3.87, 33.21], [-0.05, 1.93, 33.24], [-8.22, 3.84, 33.23], [-5.42, 1.91, 33.24], [-0.59, 3.85, 33.26], [-9.0, 2.06, 33.22], [-6.16, 3.83, 33.26], [-3.44, 1.84, 33.25], [-8.19, 0.94, 31.61], [-5.5, 4.85, 31.67], [-2.77, 0.93, 31.65], [-10.88, 4.83, 31.67], [-6.05, 0.92, 31.64], [-3.54, 4.99, 31.58], [-0.71, 0.9, 31.62], [-8.89, 4.76, 31.62], [-2.74, 3.87, 29.97], [-0.01, 1.95, 30.04], [-8.19, 3.85, 30.02], [-5.45, 1.93, 30.06], [-0.61, 3.81, 30.15], [-8.96, 2.07, 29.98], [-6.19, 3.79, 30.16], [-3.49, 1.89, 30.13]], "largest_force_eV_per_A": 0.018}, "run_times": ["structure search with the learned potential PET-MAD and D3 (224 atoms): 497 s on 16 vCPUs (AMD EPYC).", "r²SCAN+rVV10 potentials and edges of a bulk crystal in our DFT code, 2 runs (8 atoms): 4 to 13 s each on 16 vCPUs (AMD EPYC).", "HSE06 band edges of a bulk crystal in our DFT code, 2 runs (8 atoms): 9 to 22 s each on 16 vCPUs (AMD EPYC, Intel Xeon).", "r²SCAN+rVV10 relaxation of a slab in our DFT code, 5 runs (112 to 224 atoms): 90 to 413 s each on 16 vCPUs (AMD EPYC, Intel Xeon).", "r²SCAN+rVV10 single point of a slab in our DFT code, 5 runs (112 to 224 atoms): 35 to 574 s each on 16 vCPUs (AMD EPYC, Intel Xeon)."]}